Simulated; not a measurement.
{"material": "P-6m2 LiPd(0001) on Pnma YAlO₃(001)", "family": "metals on semiconductors and insulators", "design": {"substrate": "YAlO3", "film": "LiPd", "fit": 1}, "method": "One abrupt interface between two stoichiometric slabs in vacuum, at 0 K, with the film strained to the substrate. Indices are on the axes of each space group's standard setting. Each crystal was relaxed beforehand in r²SCAN+rVV10 in VASP. The learned potential PET-MAD ranked its faces and endings, and with D3 chose the arrangement, and but for magnetic metals and some other magnets set the film's thinning and inner displacements and each slab's far face, which DFT holds as they are. r²SCAN+rVV10 in our DFT code (PAW, 480 eV, dipole correction) relaxed up to 6 Å on each side of the interface, and the same atoms of each slab alone, for up to three pairs of endings. The values are those of the pair with the highest work of separation less the cost of its two cuts, which is the potential's less what the bare slabs gain in DFT. Band edges are those of the unstrained bulk crystals in HSE06, plus any spin–orbit shift from r²SCAN in VASP, lined up by the atoms' potentials in each slab's middle, and followed to the interface along any field there.", "check_against_measurements": {"summary": "The barriers were compared with published measurements on 249 pairs, whatever face was measured and with a pair's two barriers related by its measured gap, and were 0.45 eV off for electrons and 0.53 for holes (root mean square), with the largest misses on wide gaps. Their differences between two substrates under one metal beat predicting none, though for electrons only narrowly without the gaps of over 5 eV, but those between two metals on one substrate didn't: they were 0.44 eV off against 0.38, though 70% of those measured at 0.2 eV or more had the right sign. The works were compared with those of 62 pairs, mostly from liquid drops on ceramics or glass and then raised by 28% (the median by which the solid metals' calculated surface energies exceed their liquids' measured surface tensions), and were 0.76 J/m² too high on average, most of all on nitrides, SiC and diamond, and their differences were worse than predicting none (1.04 against 0.54 J/m²). The dipole is unchecked. Where two metals' barriers were calculated to differ by 0.65 eV or more, the measured difference was typically a third of that, so a ranking of metals is the calculation's, and may not hold in real contacts. The 25 electron barriers that were calculated at 0.6 eV or less, with 1.5 eV or more for holes, were 0.5 eV too low on average. About a fifth of the library was added after this comparison: most of its magnets, ordered alloys and semimetals, every crystal of over 24 atoms, and those with Pr, Nd or a noble gas. Eleven electron barriers with those metals, seven of them Cr's, were then 0.77 eV off, or 0.43 without Cr on BN, which was 2.2 eV too low. Three more were stopped unfinished.", "properties": {"electron barrier": {"bar": "missed, with an error in a change of substrate of 0.63 eV, against a bar of 0.40 and 1.31 for predicting no change", "least_change_taken_as_resolved": "0.65 eV"}, "hole barrier": {"bar": "missed, with an error in a change of substrate of 0.80 eV, against a bar of 0.40 and 1.71 for predicting no change", "least_change_taken_as_resolved": "0.8 eV"}}, "failed": {"a barrier's change between two metals on one substrate": "an error of 0.44 eV, against a bar of 0.40 and 0.38 for predicting no change", "work of separation": "an error in a change of 1.04 J/m², against a bar of 0.45 and 0.54 for predicting no change"}}, "known_limit": "Against measurements of liquid metals on crystals with a gap, this method's works of separation did worse than predicting no change. They are those of ideal, clean faces, and can be many times the measured ones, above all on diamond, SiC and nitrides.", "warnings": ["Nothing tests how far the two crystals would react in time, or whether this interface could be grown. Other faces, endings or oxygen contents can give very different values."], "caution": "Some of these results are doubtful; see the notes after them.", "substrate": {"formula": "YAlO3", "space_group": "Pnma", "lattice_lengths_A": [5.308, 7.359, 5.168], "face": "(001)", "cells_in_the_ending": 1, "outer_planes_before_relaxing": "O, O at 0.5 Å, O at 1.1 Å, Y₂Al₂ at 1.5 Å (the cut goes through a plane of O₂, and leaves it partly filled, with O)", "on_the_relaxed_bare_face": "each element's outermost atom lies at a depth of 0.0 Å for O, 0.9 Å for Y and 1.0 Å for Al", "hse06_gap_eV": 7.36, "r2scan_rvv10_gap_without_spin_orbit_coupling_eV": 6.24, "spin_orbit_coupling_included": true, "bare_ionisation_energy_eV": 8.2, "bare_electron_affinity_eV": 0.85}, "film": {"formula": "LiPd", "space_group": "P-6m2", "lattice_lengths_A": [2.76, 2.76, 4.127], "face": "(0001)", "cells_in_the_ending": 1, "outer_planes_before_relaxing": "Li, Pd at 2.1 Å", "on_the_relaxed_bare_face": "each element's outermost atom lies at a depth of 0.0 Å for Li and 1.9 Å for Pd", "note": "The lattice lengths are the unstrained crystal's, and the bare levels the strained film's.", "bare_work_function_eV": 3.72}, "fit": "12 cells of LiPd(0001) on 2 of YAlO₃(001), with [1-210] along [100], in 78.1 Å² and 212 atoms; the film is strained by +2.6% and −3.8% in the plane and +0.3% along its normal", "values": {"electron_barrier_eV": 2.39, "hole_barrier_eV": 4.97, "work_of_separation_J_per_m2": 1.6, "shortest_distance_across_A": 1.87, "interface_dipole_eV": 0.49}, "standard_errors": {}, "definitions": {"electron_barrier_eV": "The substrate's conduction edge less the Fermi level.", "hole_barrier_eV": "The Fermi level less the substrate's valence edge.", "work_of_separation_J_per_m2": "The energy to part the interface into two relaxed slabs, with the film still strained.", "shortest_distance_across_A": "The shortest distance between an atom of the substrate and one of the film.", "interface_dipole_eV": "How far joining raises the film's levels against the substrate's, from where a common vacuum level puts them."}, "search": ["the learned potential PET-MAD, with D3's dispersion, relaxed 48 placings of 4 pairs of endings, and has a work of separation of 1.99 J/m² for this one", "YAlO₃ ends, before relaxing and in one cell of its face, in O, O at 0.5 Å, O at 1.1 Å, Y₂Al₂ at 1.5 Å (the cut goes through a plane of O₂, and leaves it partly filled, with O)", "LiPd ends, before relaxing and in one cell of its face, in Li, Pd at 2.1 Å"], "other_endings": ["in the same DFT with YAlO₃ ending in O₂, O at 0.6 Å, Y₂Al₂ at 1.1 Å, O at 1.5 Å, which ranks 0.07 J/m² behind: electron barrier 2.52 eV, hole barrier 4.83 eV, dipole +0.87 eV and work of separation 1.39 J/m², with a bare ionisation energy of 7.68 eV for YAlO₃ and Li–O nearest across (its joined cell's furthest atom, of Li, moved 0.68 Å; less sure, for a rearranged bare slab)", "in the same DFT with YAlO₃ ending in O₂, O at 0.6 Å, Y₂Al₂ at 1.1 Å, O at 1.5 Å and LiPd ending in Pd, Li at 2.1 Å, which ranks 0.45 J/m² behind: electron barrier 4.40 eV, hole barrier 2.96 eV, dipole +0.48 eV and work of separation 0.99 J/m², with a bare ionisation energy of 7.68 eV for YAlO₃, a bare work function of 5.20 eV for LiPd and Pd–O nearest across (its joined cell's furthest atom, of Y, moved 0.35 Å)"], "bonding": "shortest distance across 1.87 Å (Li–O, the film's atom first); contacts within 1.17 times their covalent radii and 0.7 Å of both atoms' shortest: Li–O 20.5 per nm² at 1.87–2.17 Å, Li–Al 5.1 per nm² at 2.53–2.65 Å", "structure": {"cell_A": [[5.308, 0.0, 0.0], [0.0, 14.717, 0.0], [0.0, 0.0, 43.2]], "symbols": "O O O Y Al Al Y O O O O O O Y Al Al Y O O O O O O Y Al Al Y O O O O O O Y Al Al Y O O O O O O Y Al Al Y O O O O O O Y Al Al Y O O O O O O Y Al Al Y O O O O O O Y Al Al Y O O O O O O Y Al Al Y O O O O O O Y Al Al Y O O O O O O Y Al Al Y O O O O O O Y Al Al Y O O O O O O Y Al Al Y O O O O O O Y Al Al Y O O O Pd Li Pd Li Pd Li Pd Li Pd Li Pd Li Pd Li Pd Li Pd Li Pd Li Pd Li Pd Li Pd Li Pd Li Pd Li Pd Li Pd Li Pd Li Pd Li Pd Li Pd Li Pd Li Pd Li Pd Li Pd Li Pd Li Pd Li Pd Li Pd Li Pd Li Pd Li Pd Li Pd Li Pd Li Pd Li Pd Li", "substrate_atoms": 140, "positions_from_the_learned_potential_A": [[3.39, 0.11, 6.92], [1.7, 3.61, 7.01], [0.14, 5.62, 7.52], [2.76, 1.98, 7.91], [4.95, 14.67, 7.95], [0.19, 3.79, 7.99], [2.46, 5.64, 7.85], [5.19, 1.83, 8.12], [3.8, 3.99, 8.88], [3.87, 6.95, 9.3], [1.09, 3.94, 9.58], [1.19, 7.13, 9.34], [2.57, 1.86, 10.14], [5.1, 5.53, 10.51], [2.66, 14.71, 10.58], [2.66, 3.69, 10.58], [0.25, 1.82, 10.56], [2.75, 5.5, 11.03], [4.23, 3.36, 11.6], [4.18, 0.36, 11.7], [1.57, 3.34, 12.11], [1.52, 0.32, 12.05], [0.11, 5.52, 12.73], [2.93, 1.84, 13.1], [0.0, 0.0, 13.16], [0.0, 3.68, 13.16], [2.38, 5.52, 13.22], [5.2, 1.84, 13.59], [3.75, 4.0, 14.23], [3.75, 7.04, 14.23], [1.1, 4.0, 14.68], [1.1, 7.04, 14.68], [2.54, 1.84, 15.31], [5.03, 5.52, 15.68], [2.65, 0.0, 15.74], [2.65, 3.68, 15.74], [0.28, 1.84, 15.8], [2.77, 5.52, 16.17], [4.21, 3.36, 16.81], [4.21, 0.32, 16.81], [1.56, 3.36, 17.26], [1.56, 0.32, 17.26], [0.11, 5.52, 17.9], [2.93, 1.84, 18.27], [0.0, 0.0, 18.33], [0.0, 3.68, 18.33], [2.38, 5.52, 18.39], [5.2, 1.84, 18.76], [3.77, 4.01, 19.45], [3.76, 7.03, 19.43], [1.09, 4.01, 19.86], [1.1, 7.03, 19.86], [2.53, 1.85, 20.48], [5.03, 5.54, 20.86], [2.63, 0.02, 20.91], [2.63, 3.66, 20.91], [0.21, 1.85, 20.96], [2.75, 5.52, 21.35], [4.19, 3.29, 22.12], [4.14, 0.32, 22.07], [1.54, 3.42, 22.46], [1.43, 0.45, 22.33], [5.14, 5.51, 23.2], [2.96, 1.74, 23.44], [0.29, 14.58, 23.6], [0.11, 3.75, 23.7], [2.73, 5.23, 23.54], [4.57, 0.76, 24.72], [3.76, 3.6, 24.68], [1.71, 6.81, 24.77], [3.39, 7.46, 6.92], [1.7, 10.96, 7.01], [0.14, 12.98, 7.52], [2.76, 9.33, 7.91], [4.95, 7.31, 7.95], [0.19, 11.15, 7.99], [2.46, 13.0, 7.85], [5.19, 9.19, 8.12], [3.8, 11.35, 8.88], [3.87, 14.3, 9.3], [1.09, 11.3, 9.58], [1.19, 14.49, 9.34], [2.57, 9.22, 10.14], [5.1, 12.89, 10.51], [2.66, 7.35, 10.58], [2.66, 11.05, 10.58], [0.25, 9.18, 10.56], [2.75, 12.85, 11.03], [4.23, 10.72, 11.6], [4.18, 7.72, 11.7], [1.57, 10.7, 12.11], [1.52, 7.68, 12.05], [0.11, 12.88, 12.73], [2.93, 9.2, 13.1], [0.0, 7.36, 13.16], [0.0, 11.04, 13.16], [2.38, 12.88, 13.22], [5.2, 9.2, 13.59], [3.75, 11.36, 14.23], [3.75, 14.4, 14.23], [1.1, 11.36, 14.68], [1.1, 14.4, 14.68], [2.54, 9.2, 15.31], [5.03, 12.88, 15.68], [2.65, 7.36, 15.74], [2.65, 11.04, 15.74], [0.28, 9.2, 15.8], [2.77, 12.88, 16.17], [4.21, 10.72, 16.81], [4.21, 7.68, 16.81], [1.56, 10.72, 17.26], [1.56, 7.68, 17.26], [0.11, 12.88, 17.9], [2.93, 9.2, 18.27], [0.0, 7.36, 18.33], [0.0, 11.04, 18.33], [2.38, 12.88, 18.39], [5.2, 9.2, 18.76], [3.77, 11.37, 19.45], [3.77, 14.39, 19.43], [1.09, 11.36, 19.87], [1.1, 14.38, 19.84], [2.53, 9.21, 20.49], [5.04, 12.89, 20.86], [2.64, 7.37, 20.92], [2.63, 11.03, 20.91], [0.23, 9.21, 20.97], [2.75, 12.88, 21.35], [4.2, 10.66, 22.12], [4.15, 7.7, 22.06], [1.55, 10.78, 22.47], [1.44, 7.8, 22.38], [5.18, 12.88, 23.21], [2.99, 9.13, 23.42], [0.27, 7.2, 23.62], [0.16, 11.12, 23.73], [2.78, 12.61, 23.54], [4.52, 8.09, 24.74], [3.82, 10.98, 24.69], [1.8, 14.28, 24.71], [4.03, 6.41, 36.28], [4.03, 7.96, 34.29], [4.04, 6.4, 32.21], [3.95, 7.93, 30.13], [4.17, 6.41, 28.04], [0.61, 7.72, 26.13], [0.05, 3.96, 36.28], [0.05, 5.5, 34.29], [0.06, 3.95, 32.21], [0.08, 5.48, 30.16], [0.18, 3.94, 28.09], [1.28, 5.41, 26.16], [1.38, 6.41, 36.28], [1.37, 7.96, 34.29], [1.38, 6.4, 32.21], [1.31, 7.96, 30.2], [1.51, 6.45, 28.25], [3.18, 7.4, 26.0], [2.7, 3.96, 36.28], [2.7, 5.5, 34.29], [2.71, 3.95, 32.21], [2.75, 5.49, 30.21], [2.81, 4.0, 28.19], [4.13, 4.64, 26.24], [4.03, 1.5, 36.28], [4.03, 3.05, 34.29], [4.04, 1.5, 32.21], [4.12, 3.02, 30.18], [4.06, 1.53, 28.11], [4.75, 2.4, 25.88], [0.05, 13.77, 36.28], [0.05, 0.6, 34.29], [0.06, 13.76, 32.21], [0.11, 0.58, 30.14], [5.26, 13.78, 28.07], [0.63, 0.42, 26.05], [1.38, 1.5, 36.28], [1.37, 3.05, 34.29], [1.38, 1.5, 32.21], [1.45, 3.03, 30.17], [1.42, 1.51, 28.05], [2.05, 3.05, 26.08], [2.7, 13.77, 36.28], [2.7, 0.6, 34.29], [2.71, 13.76, 32.21], [2.75, 0.6, 30.17], [2.64, 13.76, 28.17], [3.29, 0.14, 26.04], [4.03, 11.32, 36.28], [4.03, 12.86, 34.29], [4.04, 11.31, 32.21], [4.02, 12.86, 30.2], [3.86, 11.29, 28.25], [4.46, 12.08, 26.21], [0.05, 8.86, 36.28], [0.05, 10.41, 34.29], [0.06, 8.85, 32.21], [5.27, 10.4, 30.22], [0.03, 8.9, 28.21], [4.62, 9.69, 25.96], [1.38, 11.32, 36.28], [1.37, 12.86, 34.29], [1.38, 11.31, 32.21], [1.36, 12.83, 30.17], [1.2, 11.34, 28.11], [1.5, 12.99, 26.19], [2.7, 8.86, 36.28], [2.7, 10.41, 34.29], [2.71, 8.85, 32.21], [2.6, 10.36, 30.17], [2.67, 8.88, 28.0], [2.13, 10.52, 26.03]], "relaxed_positions_A": [[3.39, 0.11, 6.92], [1.7, 3.61, 7.01], [0.14, 5.62, 7.52], [2.76, 1.98, 7.91], [4.95, 14.67, 7.95], [0.19, 3.79, 7.99], [2.46, 5.64, 7.85], [5.19, 1.83, 8.12], [3.8, 3.99, 8.88], [3.87, 6.95, 9.3], [1.09, 3.94, 9.58], [1.19, 7.13, 9.34], [2.57, 1.86, 10.14], [5.1, 5.53, 10.51], [2.66, 14.71, 10.58], [2.66, 3.69, 10.58], [0.25, 1.82, 10.56], [2.75, 5.5, 11.03], [4.23, 3.36, 11.6], [4.18, 0.36, 11.7], [1.57, 3.34, 12.11], [1.52, 0.32, 12.05], [0.11, 5.52, 12.73], [2.93, 1.84, 13.1], [0.0, 0.0, 13.16], [0.0, 3.68, 13.16], [2.38, 5.52, 13.22], [5.2, 1.84, 13.59], [3.75, 4.0, 14.23], [3.75, 7.04, 14.23], [1.1, 4.0, 14.68], [1.1, 7.04, 14.68], [2.54, 1.84, 15.31], [5.03, 5.52, 15.68], [2.65, 0.0, 15.74], [2.65, 3.68, 15.74], [0.28, 1.84, 15.8], [2.77, 5.52, 16.17], [4.21, 3.36, 16.81], [4.21, 0.32, 16.81], [1.56, 3.36, 17.26], [1.56, 0.32, 17.26], [0.11, 5.52, 17.9], [2.93, 1.84, 18.27], [0.0, 0.0, 18.33], [0.0, 3.68, 18.33], [2.38, 5.52, 18.39], [5.2, 1.84, 18.76], [3.77, 3.99, 19.42], [3.75, 7.03, 19.39], [1.11, 4.01, 19.83], [1.11, 7.03, 19.84], [2.55, 1.84, 20.47], [5.05, 5.53, 20.82], [2.64, 0.01, 20.92], [2.63, 3.67, 20.92], [0.23, 1.83, 20.95], [2.78, 5.5, 21.34], [4.19, 3.25, 22.08], [4.15, 0.32, 22.07], [1.5, 3.36, 22.39], [1.44, 0.43, 22.35], [5.23, 5.51, 23.03], [2.9, 1.83, 23.42], [0.22, 14.59, 23.57], [0.03, 3.79, 23.54], [2.66, 5.61, 23.59], [4.48, 0.77, 24.7], [3.71, 3.76, 24.62], [1.2, 6.69, 24.95], [3.39, 7.46, 6.92], [1.7, 10.96, 7.01], [0.14, 12.98, 7.52], [2.76, 9.33, 7.91], [4.95, 7.31, 7.95], [0.19, 11.15, 7.99], [2.46, 13.0, 7.85], [5.19, 9.19, 8.12], [3.8, 11.35, 8.88], [3.87, 14.3, 9.3], [1.09, 11.3, 9.58], [1.19, 14.49, 9.34], [2.57, 9.22, 10.14], [5.1, 12.89, 10.51], [2.66, 7.35, 10.58], [2.66, 11.05, 10.58], [0.25, 9.18, 10.56], [2.75, 12.85, 11.03], [4.23, 10.72, 11.6], [4.18, 7.72, 11.7], [1.57, 10.7, 12.11], [1.52, 7.68, 12.05], [0.11, 12.88, 12.73], [2.93, 9.2, 13.1], [0.0, 7.36, 13.16], [0.0, 11.04, 13.16], [2.38, 12.88, 13.22], [5.2, 9.2, 13.59], [3.75, 11.36, 14.23], [3.75, 14.4, 14.23], [1.1, 11.36, 14.68], [1.1, 14.4, 14.68], [2.54, 9.2, 15.31], [5.03, 12.88, 15.68], [2.65, 7.36, 15.74], [2.65, 11.04, 15.74], [0.28, 9.2, 15.8], [2.77, 12.88, 16.17], [4.21, 10.72, 16.81], [4.21, 7.68, 16.81], [1.56, 10.72, 17.26], [1.56, 7.68, 17.26], [0.11, 12.88, 17.9], [2.93, 9.2, 18.27], [0.0, 7.36, 18.33], [0.0, 11.04, 18.33], [2.38, 12.88, 18.39], [5.2, 9.2, 18.76], [3.76, 11.37, 19.41], [3.76, 14.4, 19.41], [1.09, 11.37, 19.85], [1.09, 14.38, 19.84], [2.54, 9.2, 20.49], [5.04, 12.87, 20.89], [2.66, 7.36, 20.91], [2.65, 11.04, 20.89], [0.27, 9.21, 21.04], [2.75, 12.9, 21.33], [4.19, 10.74, 22.03], [4.22, 7.69, 21.98], [1.58, 10.79, 22.43], [1.58, 7.64, 22.44], [5.21, 12.86, 23.2], [3.0, 9.16, 23.44], [0.1, 7.27, 23.58], [0.1, 10.99, 23.65], [2.64, 12.62, 23.54], [3.84, 7.31, 24.59], [3.8, 11.07, 24.73], [1.69, 14.28, 24.76], [3.91, 6.47, 36.37], [3.91, 8.01, 34.39], [3.91, 6.46, 32.3], [3.89, 8.02, 30.24], [3.92, 6.46, 28.17], [-0.17, 7.43, 26.1], [-0.07, 4.02, 36.37], [-0.08, 5.56, 34.39], [-0.07, 4.01, 32.3], [-0.07, 5.54, 30.25], [-0.02, 3.98, 28.14], [1.07, 5.32, 26.21], [1.26, 6.47, 36.37], [1.25, 8.01, 34.39], [1.26, 6.46, 32.3], [1.24, 8.03, 30.28], [1.27, 6.51, 28.3], [2.54, 7.44, 26.06], [2.58, 4.02, 36.37], [2.58, 5.56, 34.39], [2.59, 4.01, 32.3], [2.59, 5.58, 30.29], [2.61, 4.06, 28.24], [3.93, 4.76, 26.24], [3.91, 1.56, 36.37], [3.91, 3.11, 34.39], [3.91, 1.56, 32.3], [3.95, 3.09, 30.25], [3.91, 1.58, 28.1], [4.75, 2.51, 25.79], [-0.07, 13.83, 36.37], [-0.08, 0.66, 34.39], [-0.07, 13.82, 32.3], [-0.04, 0.65, 30.23], [5.2, 13.83, 28.13], [0.53, 0.45, 26.05], [1.26, 1.56, 36.37], [1.25, 3.11, 34.39], [1.26, 1.56, 32.3], [1.28, 3.1, 30.27], [1.27, 1.56, 28.13], [2.06, 3.0, 26.17], [2.58, 13.83, 36.37], [2.58, 0.66, 34.39], [2.59, 13.82, 32.3], [2.61, 0.67, 30.24], [2.57, 13.82, 28.2], [3.18, 0.2, 26.0], [3.91, 11.38, 36.37], [3.91, 12.92, 34.39], [3.91, 11.37, 32.3], [3.91, 12.92, 30.27], [3.83, 11.34, 28.27], [4.42, 12.26, 26.16], [-0.07, 8.92, 36.37], [-0.08, 10.47, 34.39], [-0.07, 8.91, 32.3], [5.21, 10.47, 30.27], [-0.1, 8.9, 28.22], [5.22, 10.04, 26.02], [1.26, 11.38, 36.37], [1.25, 12.92, 34.39], [1.26, 11.37, 32.3], [1.26, 12.89, 30.24], [1.17, 11.36, 28.14], [1.45, 13.0, 26.2], [2.58, 8.92, 36.37], [2.58, 10.47, 34.39], [2.59, 8.91, 32.3], [2.53, 10.45, 30.25], [2.55, 8.92, 28.13], [2.5, 10.6, 26.12]], "largest_force_eV_per_A": 0.041}, "notes_on_the_results": {"warnings": ["YAlO₃'s bare levels, and so the dipole, are those of its partly filled plane, and may be far from a real surface's. So may the line-up, where the crystals hardly bond.", "The joined cell has rearranged, moving an atom of O in YAlO₃ by 2.4 Å and an atom of Li in LiPd by 1.6 Å, and another search could end elsewhere.", "The crystals have begun to react or mix, and the values include that. These atoms have lost at least half of their shortest bonds to their own crystal, and are bonded to the other: 2 O of YAlO₃ (from Al to Li).", "Alone, the slab of LiPd has rearranged, moving an atom of Li by 1.5 Å. Its bare levels are that slab's, and the work is measured against it."]}, "run_times": ["structure search with the learned potential PET-MAD and D3 (212 atoms): 624 s on 16 vCPUs (AMD EPYC).", "r²SCAN+rVV10 potentials and edges of a bulk crystal in our DFT code (20 atoms): 11 s on 16 vCPUs (AMD EPYC).", "HSE06 band edges of a bulk crystal in our DFT code (20 atoms): 8 s on 16 vCPUs (AMD EPYC).", "r²SCAN+rVV10 relaxation of a slab in our DFT code, 7 runs (72 to 212 atoms): 85 to 3,552 s each on 16 vCPUs (AMD EPYC, Intel Xeon).", "r²SCAN+rVV10 single point of a slab in our DFT code, 7 runs (72 to 212 atoms): 74 to 585 s each on 16 vCPUs (Intel Xeon)."]}